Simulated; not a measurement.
{"formula": "Ta2Nb4Si5", "space_group": "Ibam", "property": "Bader charges", "method": {"name": "r²SCAN, with Bader's analysis of the density", "program": "our DFT code", "known_error": "In our tests on over 100 crystals, our DFT code's and VASP's mean charges of an element differed by 0.01 e in the median, and by about 0.3 e at most, in perchlorates, where our DFT code's match a calculation with all the electrons."}, "notes": ["Sites are numbered by element in the order of the structure's list, and are given only where an element's atoms differ by 0.05 e or more.", "A Bader charge is not an oxidation state: in a salt it's usually smaller, and in an alloy it also counts how the atoms share the space.", "Our own script averages the atoms' charges, and gives any maximum of the density on a bond between two like atoms of a non-metal or metalloid to those atoms.", "Electrons between the atoms, as in an electride, count as an atom's unless the density has a maximum there.", "The values leave out spin–orbit coupling."], "structure": {"cell": {"a": 7.901, "b": 16.753, "c": 5.208}, "sites": [["Ta", "8g", 0, 0.3099, 0.25], ["Nb", "8j", 0.1184, 0.1447, 0], ["Nb", "8j", 0.2471, 0.4362, 0], ["Si", "4a", 0, 0, 0.25], ["Si", "8j", 0.0859, 0.5627, 0], ["Si", "8j", 0.2027, 0.7861, 0]], "relaxed_in": "r²SCAN", "starting_structure": "a guess, made by putting other elements into another crystal's structure, and relaxing or resizing it with learned potentials"}, "values": {"mean_charges_e": {"Ta": 0.76, "Nb": 0.89, "Si": -1.02}, "charges_of_unlike_sites_e": {"Nb1": 0.98, "Nb2": 0.81, "Si1": -0.99, "Si2": -0.84, "Si3": -1.21}, "mean_basin_volumes_Å3": {"Ta": 14.2, "Nb": 14.8, "Si": 16.9}}, "ground_state": {"method": "r²SCAN", "program": "our DFT code", "energy_above_hull_meV_per_atom": 63, "magnetic_order": "none"}, "run_times": {"this_property": ["Our DFT code, r²SCAN single point with Bader charges (22 atoms, 320 k-points): 42 s on 16 vCPUs (Intel Xeon)."]}}